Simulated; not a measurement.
{"material": "P6/mmm HfB₂(11-20) on P-1 HfZrO₄(101) [baddeleyite (-101)]", "family": "metals on semiconductors and insulators", "design": {"substrate": "HfZrO4", "film": "HfB2", "fit": 1}, "method": "One abrupt interface between two stoichiometric slabs in vacuum, at 0 K, with the film strained to the substrate. Indices are on the axes of each space group's standard setting. Each crystal was relaxed beforehand in r²SCAN+rVV10 in VASP. The learned potential PET-MAD ranked its faces and endings, and with D3 chose the arrangement, and but for magnetic metals and some other magnets set the film's thinning and inner displacements and each slab's far face, which DFT holds as they are. r²SCAN+rVV10 in our DFT code (PAW, 480 eV, dipole correction) relaxed up to 6 Å on each side of the interface, and the same atoms of each slab alone, for up to three pairs of endings. The values are those of the pair with the highest work of separation less the cost of its two cuts, which is the potential's less what the bare slabs gain in DFT. Band edges are those of the unstrained bulk crystals in HSE06, plus any spin–orbit shift from r²SCAN in VASP, lined up by the atoms' potentials in each slab's middle, and followed to the interface along any field there.", "check_against_measurements": {"summary": "The barriers were compared with published measurements on 249 pairs, whatever face was measured and with a pair's two barriers related by its measured gap, and were 0.45 eV off for electrons and 0.53 for holes (root mean square), with the largest misses on wide gaps. Their differences between two substrates under one metal beat predicting none, though for electrons only narrowly without the gaps of over 5 eV, but those between two metals on one substrate didn't: they were 0.44 eV off against 0.38, though 70% of those measured at 0.2 eV or more had the right sign. The works were compared with those of 62 pairs, mostly from liquid drops on ceramics or glass and then raised by 28% (the median by which the solid metals' calculated surface energies exceed their liquids' measured surface tensions), and were 0.76 J/m² too high on average, most of all on nitrides, SiC and diamond, and their differences were worse than predicting none (1.04 against 0.54 J/m²). The dipole is unchecked. Where two metals' barriers were calculated to differ by 0.65 eV or more, the measured difference was typically a third of that, so a ranking of metals is the calculation's, and may not hold in real contacts. The 25 electron barriers that were calculated at 0.6 eV or less, with 1.5 eV or more for holes, were 0.5 eV too low on average. About a fifth of the library was added after this comparison: most of its magnets, ordered alloys and semimetals, every crystal of over 24 atoms, and those with Pr, Nd or a noble gas. Eleven electron barriers with those metals, seven of them Cr's, were then 0.77 eV off, or 0.43 without Cr on BN, which was 2.2 eV too low. Three more were stopped unfinished.", "properties": {"electron barrier": {"bar": "missed, with an error in a change of substrate of 0.63 eV, against a bar of 0.40 and 1.31 for predicting no change", "least_change_taken_as_resolved": "0.65 eV"}, "hole barrier": {"bar": "missed, with an error in a change of substrate of 0.80 eV, against a bar of 0.40 and 1.71 for predicting no change", "least_change_taken_as_resolved": "0.8 eV"}}, "failed": {"a barrier's change between two metals on one substrate": "an error of 0.44 eV, against a bar of 0.40 and 0.38 for predicting no change", "work of separation": "an error in a change of 1.04 J/m², against a bar of 0.45 and 0.54 for predicting no change"}}, "known_limit": "Against measurements of liquid metals on crystals with a gap, this method's works of separation did worse than predicting no change. They are those of ideal, clean faces, and can be many times the measured ones, above all on diamond, SiC and nitrides.", "warnings": ["Under this face, HfZrO₄'s ordered cell has planes with unlike shares of Hf and Zr, where a random alloy's are alike. So its bare levels and the values belong to this ordering and ending, and needn't be the alloy's.", "HfZrO₄ is a small ordered cell, which stands for a crystal whose mixed atoms are usually disordered. Its gap and band edges may differ from a random one's by a few tenths of an eV.", "Nothing tests how far the two crystals would react in time, or whether this interface could be grown. Other faces, endings or oxygen contents can give very different values."], "caution": "Some of these results are doubtful; see the notes after them.", "substrate": {"formula": "HfZrO4", "space_group": "P-1", "lattice_lengths_A": [5.118, 5.194, 5.295], "face": "(101)", "cells_in_the_ending": 1, "outer_planes_before_relaxing": "O, HfO at 0.7 Å, HfO at 1.1 Å, O₂ at 1.9 Å (the cut goes through a plane of O₂, and leaves it partly filled, with O)", "on_the_relaxed_bare_face": "each element's outermost atom lies at a depth of 0.0 Å for O, 1.0 Å for Hf and 2.6 Å for Zr", "hse06_gap_eV": 5.37, "r2scan_rvv10_gap_without_spin_orbit_coupling_eV": 4.29, "spin_orbit_coupling_included": true, "bare_ionisation_energy_eV": 7.6, "bare_electron_affinity_eV": 2.23}, "film": {"formula": "HfB2", "space_group": "P6/mmm", "lattice_lengths_A": [3.133, 3.133, 3.475], "face": "(11-20)", "cells_in_the_ending": 1, "outer_planes_before_relaxing": "HfB₂, HfB₂ at 1.6 Å", "on_the_relaxed_bare_face": "each element's outermost atom lies at a depth of 0.0 Å for Hf and 0.2 Å for B", "note": "The lattice lengths are the unstrained crystal's, and the bare levels the strained film's.", "bare_work_function_eV": 4.23}, "fit": "2 cells of HfB₂(11-20) on 1 of HfZrO₄(101), with [1-100] along [010], in 35.0 Å² and 108 atoms; the film is strained by −3.1% and −4.3% in the plane and +0.9% along its normal", "values": {"electron_barrier_eV": 1.19, "hole_barrier_eV": 4.18, "work_of_separation_J_per_m2": 3.17, "shortest_distance_across_A": 1.48, "interface_dipole_eV": 0.81}, "standard_errors": {"work_of_separation_J_per_m2": 0.05, "electron_barrier_eV": 0.05, "hole_barrier_eV": 0.05, "interface_dipole_eV": 0.02}, "definitions": {"electron_barrier_eV": "The substrate's conduction edge less the Fermi level.", "hole_barrier_eV": "The Fermi level less the substrate's valence edge.", "work_of_separation_J_per_m2": "The energy to part the interface into two relaxed slabs, with the film still strained.", "shortest_distance_across_A": "The shortest distance between an atom of the substrate and one of the film.", "interface_dipole_eV": "How far joining raises the film's levels against the substrate's, from where a common vacuum level puts them.", "standard_errors": "Rough allowances for tied endings, a field in a slab, charge in r²SCAN's bands or a semimetal's gap on the k-mesh. They aren't statistical, and leave out the method's own error."}, "search": ["the learned potential PET-MAD, with D3's dispersion, relaxed 32 placings of 2 pairs of endings, and has a work of separation of 3.10 J/m² for this one", "HfZrO₄ ends, before relaxing and in one cell of its face, in O, HfO at 0.7 Å, HfO at 1.1 Å, O₂ at 1.9 Å (the cut goes through a plane of O₂, and leaves it partly filled, with O)", "HfB₂ ends, before relaxing and in one cell of its face, in HfB₂, HfB₂ at 1.6 Å", "HfZrO₄'s indices are on its ordered cell's axes, and its (101) is the (-101) face of its parent baddeleyite"], "other_endings": ["in the same DFT with HfZrO₄ ending in O, ZrO at 0.7 Å, ZrO at 1.1 Å, O₂ at 1.9 Å (the cut goes through a plane of O₂, and leaves it partly filled, with O), which ranks 0.10 J/m² behind: electron barrier 1.28 eV, hole barrier 4.09 eV, dipole +0.85 eV and work of separation 3.06 J/m², with a bare ionisation energy of 7.47 eV for HfZrO₄ and B–O nearest across (its joined cell's furthest atom, of O, moved 1.11 Å; less sure, for the start of a reaction or of mixing)", "another pair of endings ties with the first, in this ranking or in the potential's alone, so its values could have come first"], "bonding": "shortest distance across 1.48 Å (B–O, the film's atom first); contacts within 1.17 times their covalent radii and 0.7 Å of both atoms' shortest: B–O 2.9 per nm² at 1.48 Å, Hf–O 11.4 per nm² at 2.12–2.80 Å, B–Hf 8.6 per nm² at 2.29–2.44 Å", "structure": {"cell_A": [[5.194, 0.0, 0.0], [0.001, 6.738, 0.0], [0.0, 0.0, 46.08]], "symbols": "O Zr O O Zr O O Hf O O Hf O O Zr O O Zr O O Hf O O Hf O O Zr O O Zr O O Hf O O Hf O O Zr O O Zr O O Hf O O Hf O O Zr O O Zr O O Hf O O Hf O Hf B B Hf B B Hf B B Hf B B Hf B B Hf B B Hf B B Hf B B Hf B B Hf B B Hf B B Hf B B Hf B B Hf B B Hf B B Hf B B", "substrate_atoms": 60, "positions_from_the_learned_potential_A": [[4.85, 0.86, 6.97], [5.08, 5.8, 7.91], [4.02, 3.84, 7.89], [1.3, 4.19, 8.11], [0.15, 2.32, 8.29], [1.01, 0.34, 8.96], [3.56, 6.02, 9.15], [2.81, 4.04, 9.59], [3.92, 2.04, 9.8], [1.41, 2.52, 10.13], [2.45, 0.57, 10.34], [1.79, 5.34, 10.87], [4.36, 4.21, 11.06], [5.02, 2.32, 11.73], [3.99, 0.32, 11.87], [1.32, 0.79, 12.12], [0.27, 5.52, 12.23], [0.92, 3.59, 12.9], [3.5, 2.49, 13.09], [2.85, 0.53, 13.7], [3.89, 5.29, 13.85], [1.4, 5.77, 14.11], [2.43, 3.79, 14.25], [1.78, 1.84, 14.87], [4.37, 0.73, 15.06], [5.01, 5.52, 15.7], [3.96, 3.54, 15.84], [1.31, 4.02, 16.08], [0.26, 2.03, 16.22], [0.9, 0.09, 16.87], [3.49, 5.72, 17.06], [2.84, 3.77, 17.67], [3.88, 1.78, 17.82], [1.38, 2.27, 18.07], [2.42, 0.28, 18.22], [1.77, 5.07, 18.83], [4.35, 3.96, 19.02], [5.0, 2.02, 19.67], [3.95, 0.03, 19.81], [1.3, 0.51, 20.05], [0.25, 5.27, 20.19], [0.89, 3.32, 20.84], [3.48, 2.21, 21.03], [2.81, 0.25, 21.6], [3.85, 5.04, 21.81], [1.33, 5.52, 22.07], [2.4, 3.53, 22.16], [1.69, 1.58, 22.74], [4.16, 0.41, 23.2], [5.0, 5.24, 23.66], [3.93, 3.33, 23.8], [1.33, 3.78, 24.02], [0.23, 1.77, 24.1], [0.97, 6.48, 24.76], [3.68, 5.36, 25.44], [2.77, 3.49, 25.66], [3.97, 1.76, 25.8], [1.39, 1.94, 25.8], [2.51, 0.23, 26.04], [0.97, 4.12, 26.75], [2.39, 2.0, 39.11], [0.64, 3.69, 39.0], [4.15, 3.69, 39.01], [4.99, 2.0, 37.47], [3.26, 3.69, 37.47], [1.53, 3.69, 37.47], [2.39, 2.0, 35.9], [0.66, 3.69, 35.88], [4.12, 3.69, 35.88], [4.99, 2.0, 34.31], [3.26, 3.69, 34.31], [1.53, 3.69, 34.31], [2.39, 2.01, 32.74], [0.66, 3.68, 32.73], [4.13, 3.68, 32.73], [4.99, 2.01, 31.15], [3.26, 3.68, 31.16], [1.53, 3.68, 31.14], [2.39, 2.0, 29.57], [0.66, 3.69, 29.52], [4.14, 3.68, 29.54], [5.0, 1.97, 27.74], [3.27, 3.69, 28.06], [1.6, 3.75, 28.04], [2.39, 5.37, 39.11], [0.64, 0.32, 39.0], [4.15, 0.32, 39.01], [4.99, 5.37, 37.47], [3.26, 0.32, 37.47], [1.53, 0.32, 37.47], [2.39, 5.37, 35.9], [0.66, 0.32, 35.88], [4.12, 0.32, 35.88], [4.99, 5.37, 34.31], [3.26, 0.32, 34.31], [1.53, 0.32, 34.31], [2.39, 5.37, 32.74], [0.66, 0.32, 32.74], [4.13, 0.32, 32.74], [4.99, 5.37, 31.16], [3.26, 0.32, 31.19], [1.53, 0.32, 31.18], [2.41, 5.37, 29.63], [0.66, 0.32, 29.59], [4.14, 0.32, 29.62], [4.97, 5.41, 27.88], [3.26, 0.3, 28.18], [1.53, 0.27, 28.13]], "relaxed_positions_A": [[4.85, 0.86, 6.97], [5.08, 5.8, 7.91], [4.02, 3.84, 7.89], [1.3, 4.19, 8.11], [0.15, 2.32, 8.29], [1.01, 0.34, 8.96], [3.56, 6.02, 9.15], [2.81, 4.04, 9.59], [3.92, 2.04, 9.8], [1.41, 2.52, 10.13], [2.45, 0.57, 10.34], [1.79, 5.34, 10.87], [4.36, 4.21, 11.06], [5.02, 2.32, 11.73], [3.99, 0.32, 11.87], [1.32, 0.79, 12.12], [0.27, 5.52, 12.23], [0.92, 3.59, 12.9], [3.5, 2.49, 13.09], [2.85, 0.53, 13.7], [3.89, 5.29, 13.85], [1.4, 5.77, 14.11], [2.43, 3.79, 14.25], [1.78, 1.84, 14.87], [4.37, 0.73, 15.06], [5.01, 5.52, 15.7], [3.96, 3.54, 15.84], [1.31, 4.02, 16.08], [0.26, 2.03, 16.22], [0.9, 0.09, 16.87], [3.49, 5.72, 17.06], [2.84, 3.77, 17.67], [3.88, 1.78, 17.82], [1.38, 2.27, 18.07], [2.42, 0.28, 18.22], [1.77, 5.07, 18.83], [4.35, 3.96, 19.02], [5.0, 2.02, 19.67], [3.95, 0.03, 19.81], [1.3, 0.51, 20.05], [0.25, 5.27, 20.19], [0.89, 3.32, 20.84], [3.48, 2.21, 21.03], [2.81, 0.26, 21.64], [3.86, 5.04, 21.8], [1.34, 5.52, 22.04], [2.4, 3.53, 22.19], [1.67, 1.57, 22.72], [4.15, 0.41, 23.2], [4.99, 5.23, 23.69], [3.9, 3.32, 23.8], [1.3, 3.77, 23.99], [0.23, 1.78, 24.13], [0.98, 6.47, 24.75], [3.69, 5.36, 25.44], [2.8, 3.47, 25.71], [4.03, 1.75, 25.84], [1.47, 1.93, 25.73], [2.52, 0.23, 26.05], [0.99, 4.07, 26.77], [2.42, 1.99, 39.18], [0.67, 3.67, 39.07], [4.17, 3.67, 39.07], [5.01, 1.99, 37.54], [3.28, 3.67, 37.53], [1.55, 3.67, 37.54], [2.42, 1.99, 35.97], [0.69, 3.67, 35.94], [4.15, 3.67, 35.94], [5.01, 1.99, 34.38], [3.28, 3.67, 34.38], [1.55, 3.67, 34.38], [2.42, 1.99, 32.79], [0.69, 3.67, 32.78], [4.15, 3.67, 32.78], [5.02, 1.99, 31.2], [3.29, 3.66, 31.2], [1.56, 3.67, 31.18], [2.42, 1.98, 29.58], [0.68, 3.68, 29.56], [4.17, 3.66, 29.58], [4.99, 1.95, 27.81], [3.31, 3.67, 28.09], [1.63, 3.72, 28.06], [2.42, 5.36, 39.18], [0.67, 0.3, 39.07], [4.17, 0.3, 39.07], [5.01, 5.36, 37.54], [3.28, 0.3, 37.53], [1.55, 0.3, 37.54], [2.42, 5.36, 35.97], [0.69, 0.3, 35.94], [4.15, 0.3, 35.94], [5.02, 5.36, 34.38], [3.28, 0.3, 34.38], [1.55, 0.3, 34.38], [2.42, 5.35, 32.8], [0.69, 0.31, 32.79], [4.15, 0.31, 32.79], [5.02, 5.35, 31.21], [3.29, 0.31, 31.22], [1.55, 0.31, 31.21], [2.43, 5.36, 29.64], [0.67, 0.3, 29.63], [4.16, 0.31, 29.66], [4.99, 5.38, 27.92], [3.29, 0.28, 28.2], [1.55, 0.26, 28.14]], "largest_force_eV_per_A": 0.027}, "notes_on_the_results": {"warnings": ["HfZrO₄'s bare levels, and so the dipole, are those of its partly filled plane, and may be far from a real surface's. So may the line-up, where the crystals hardly bond.", "The crystals have begun to react or mix, and the values include that. These atoms have lost at least half of their shortest bonds to their own crystal, and are bonded to the other: 1 O of HfZrO₄ (from Hf to B)."]}, "run_times": ["structure search with the learned potential PET-MAD and D3 (108 atoms): 205 s on 16 vCPUs (AMD EPYC).", "r²SCAN+rVV10 potentials and edges of a bulk crystal in our DFT code (12 atoms): 6 s on 16 vCPUs (AMD EPYC).", "HSE06 band edges of a bulk crystal in our DFT code (12 atoms): 9 s on 16 vCPUs (AMD EPYC).", "r²SCAN+rVV10 relaxation of a slab in our DFT code, 5 runs (48 to 108 atoms): 56 to 690 s each on 16 vCPUs (AMD EPYC).", "r²SCAN+rVV10 single point of a slab in our DFT code, 5 runs (48 to 108 atoms): 40 to 334 s each on 16 vCPUs (AMD EPYC, Intel Xeon)."]}